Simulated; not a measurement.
{"series": "Adsorption of ethyl compounds, EtX, on fluorinated monoclinic HfO₂(001), with 7.6 bridging F per nm², beyond DFT", "what_changes": "the head group X", "about": "These values are gathered from the members' own records, and the series may have further members that aren't given here. A pair of members is compared in the methods that have both. The methods disagree on it if two put it in opposite orders, each by more than any stated margin, and it's otherwise too close to tell if one is within that margin. Signs are counted likewise. A percentage is null where the mean size is within the margin. Agreement between methods doesn't show that they're right.", "quantities": [{"quantity": "adsorption energy, in eV", "methods_and_checks": ["Plane-wave PAW DFT, with one adsorbate in a periodic slab's cell. A learned potential proposed the poses, r²SCAN+rVV10 relaxed the best, and the other functionals took its lowest structure, which they relaxed again on metals and left as it was elsewhere, so another form may be lower in them. Each value is for the lowest structure found in which the adsorbate stays whole, counted from the clean slab and the free adsorbate, and is negative for binding. A member that reacted in every start, or in effect in its lowest structure, is missing. Reactions weren't searched for and no barrier was calculated, so a member with no remark on a lower product may be only metastable too. Members can also differ in their cell, as each one's coverage shows, and unlike surfaces in their slab's thickness and in how fully they're ended. The methods beyond DFT are single points on r²SCAN+rVV10's structures. The RPA takes the whole slab and PBEsol's orbitals, and rSE adds renormalised single excitations. A CCSD(T)-corrected value is RPA+rSE's on the slab, or failing that r²SCAN+rVV10's, plus CCSD(T)'s difference from it on a capped cluster."], "members": [{"member": "EtOH", "note": "0.9 per nm²; O bonded to the surface's Hf at 2.23 Å, hydrogen-bonded; counted from a metastable form of the clean slab; in r²SCAN+rVV10 its class is unchecked against measurements; in RPA+rSE its class is unchecked against measurements", "RPA+rSE": -1.61, "RPA": -1.45, "r²SCAN+rVV10": -1.6, "rev-vdW-DF2": -1.4, "RPBE-D3": -1.26, "HSE06-D3": -1.51, "ωB97M-V": -1.61}, {"member": "EtSH", "note": "0.9 per nm²; S bonded to the surface's Hf at 2.75 Å, hydrogen-bonded; counted from a metastable form of the clean slab; in r²SCAN+rVV10 its class is unchecked against measurements; in RPA+rSE its class is unchecked against measurements", "RPA+rSE": -1.19, "RPA": -1.03, "r²SCAN+rVV10": -1.2, "rev-vdW-DF2": -1.03, "RPBE-D3": -0.98, "HSE06-D3": -1.25, "ωB97M-V": -1.18}], "agreement": {"margin": 0.05, "all methods": {"on_each_member's_sign": {"agree": 2, "disagree": 0}, "on_each_pair's_order": {"agree": 1, "disagree": 0}}, "RPA against RPA+rSE": {"on_each_member's_sign": {"agree": 2, "disagree": 0}, "on_each_pair's_order": {"agree": 1, "disagree": 0}, "mean_difference": 0.16, "mean_absolute_difference_as_percent_of_the_mean_size": 11.4, "mean_absolute_difference_in_changes_between_members_as_percent_of_their_mean_size": 0.0}, "r²SCAN+rVV10 against RPA+rSE": {"on_each_member's_sign": {"agree": 2, "disagree": 0}, "on_each_pair's_order": {"agree": 1, "disagree": 0}, "mean_difference": 0.0, "mean_absolute_difference_as_percent_of_the_mean_size": 0.7, "mean_absolute_difference_in_changes_between_members_as_percent_of_their_mean_size": 4.8}, "rev-vdW-DF2 against RPA+rSE": {"on_each_member's_sign": {"agree": 2, "disagree": 0}, "on_each_pair's_order": {"agree": 1, "disagree": 0}, "mean_difference": 0.185, "mean_absolute_difference_as_percent_of_the_mean_size": 13.2, "mean_absolute_difference_in_changes_between_members_as_percent_of_their_mean_size": 11.9}, "RPBE-D3 against RPA+rSE": {"on_each_member's_sign": {"agree": 2, "disagree": 0}, "on_each_pair's_order": {"agree": 1, "disagree": 0}, "mean_difference": 0.28, "mean_absolute_difference_as_percent_of_the_mean_size": 20.0, "mean_absolute_difference_in_changes_between_members_as_percent_of_their_mean_size": 33.3}, "HSE06-D3 against RPA+rSE": {"on_each_member's_sign": {"agree": 2, "disagree": 0}, "on_each_pair's_order": {"agree": 1, "disagree": 0}, "mean_difference": 0.02, "mean_absolute_difference_as_percent_of_the_mean_size": 5.7, "mean_absolute_difference_in_changes_between_members_as_percent_of_their_mean_size": 38.1}, "ωB97M-V against RPA+rSE": {"on_each_member's_sign": {"agree": 2, "disagree": 0}, "on_each_pair's_order": {"agree": 1, "disagree": 0}, "mean_difference": 0.005, "mean_absolute_difference_as_percent_of_the_mean_size": 0.4, "mean_absolute_difference_in_changes_between_members_as_percent_of_their_mean_size": 2.4}}}]}